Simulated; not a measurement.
{"series": "Ordered monolayers: R = ethyl; bare Cu(111); 4.55 molecules per nm²", "what_changes": "the head", "about": "These values are gathered from the members' own records, and the series may have further members that aren't given here. A pair of members is compared in the methods that have both. The methods disagree on it if two put it in opposite orders, each by more than any stated margin, and it's otherwise too close to tell if one is within that margin. Signs are counted likewise. A percentage is null where the mean size is within the margin. Agreement between methods doesn't show that they're right.", "quantities": [{"quantity": "the energy of the equation, per molecule, in eV", "methods_and_checks": ["Plane-wave PAW DFT in VASP 6.6.1, at 0 K with no vibrations. rev-vdW-DF2 relaxed the structures, and r²SCAN+rVV10, optB88-vdW and BEEF-vdW are single points on those. These calculations missed our marks against measured monolayers, as their changes of work function are off by 69 to 87%, mostly too negative, and their energies are unchecked. A second, harder search of 55 random layers found a packing over 0.1 eV lower for 3 of them, by up to 0.3 eV (16%). It moved their changes of work function, which depend strongly on the packing, by about 0.14 eV (12%) on average, and by up to 1.6 eV."], "members": [{"member": "R–COOH → RCOO* + ½ H₂", "rev-vdW-DF2": -0.75, "r²SCAN+rVV10": -0.95, "optB88-vdW": -0.93, "BEEF-vdW": -0.52}, {"member": "R–PO(OH)₂ → RPO₃H* + ½ H₂", "rev-vdW-DF2": -1.46, "r²SCAN+rVV10": -1.74, "optB88-vdW": -1.66, "BEEF-vdW": -1.0}, {"member": "R–SH → RS* + ½ H₂", "rev-vdW-DF2": -1.2, "r²SCAN+rVV10": -1.41, "optB88-vdW": -1.25, "BEEF-vdW": -0.82}], "agreement": {"margin": 0.1, "all methods": {"on_each_member's_sign": {"agree": 3, "disagree": 0}, "on_each_pair's_order": {"agree": 3, "disagree": 0}}, "r²SCAN+rVV10 against rev-vdW-DF2": {"on_each_member's_sign": {"agree": 3, "disagree": 0}, "on_each_pair's_order": {"agree": 3, "disagree": 0}, "mean_difference": -0.23, "mean_absolute_difference_as_percent_of_the_mean_size": 20.2, "mean_absolute_difference_in_changes_between_members_as_percent_of_their_mean_size": 11.3}, "optB88-vdW against rev-vdW-DF2": {"on_each_member's_sign": {"agree": 3, "disagree": 0}, "on_each_pair's_order": {"agree": 3, "disagree": 0}, "mean_difference": -0.143, "mean_absolute_difference_as_percent_of_the_mean_size": 12.6, "mean_absolute_difference_in_changes_between_members_as_percent_of_their_mean_size": 21.1}, "BEEF-vdW against rev-vdW-DF2": {"on_each_member's_sign": {"agree": 3, "disagree": 0}, "on_each_pair's_order": {"agree": 3, "disagree": 0}, "mean_difference": 0.357, "mean_absolute_difference_as_percent_of_the_mean_size": 31.4, "mean_absolute_difference_in_changes_between_members_as_percent_of_their_mean_size": 32.4}}}, {"quantity": "the change of work function, in eV", "methods_and_checks": ["Plane-wave PAW DFT in VASP 6.6.1, at 0 K with no vibrations. rev-vdW-DF2 relaxed the structures, and r²SCAN+rVV10, optB88-vdW and BEEF-vdW are single points on those. These calculations missed our marks against measured monolayers, as their changes of work function are off by 69 to 87%, mostly too negative, and their energies are unchecked. A second, harder search of 55 random layers found a packing over 0.1 eV lower for 3 of them, by up to 0.3 eV (16%). It moved their changes of work function, which depend strongly on the packing, by about 0.14 eV (12%) on average, and by up to 1.6 eV."], "members": [{"member": "R–COOH → RCOO* + ½ H₂", "rev-vdW-DF2": -1.07, "r²SCAN+rVV10": -1.12, "optB88-vdW": -1.02, "BEEF-vdW": -0.89}, {"member": "R–PO(OH)₂ → RPO₃H* + ½ H₂", "rev-vdW-DF2": -1.13, "r²SCAN+rVV10": -1.19, "optB88-vdW": -1.07, "BEEF-vdW": -0.97}, {"member": "R–SH → RS* + ½ H₂", "rev-vdW-DF2": -1.28, "r²SCAN+rVV10": -1.33, "optB88-vdW": -1.32, "BEEF-vdW": -1.1}], "agreement": {"margin": 0.3, "all methods": {"on_each_member's_sign": {"agree": 3, "disagree": 0}, "on_each_pair's_order": {"agree": 0, "disagree": 0, "too_close_to_tell": 3}}, "r²SCAN+rVV10 against rev-vdW-DF2": {"on_each_member's_sign": {"agree": 3, "disagree": 0}, "on_each_pair's_order": {"agree": 0, "disagree": 0, "too_close_to_tell": 3}, "mean_difference": -0.0533, "mean_absolute_difference_as_percent_of_the_mean_size": 4.6, "mean_absolute_difference_in_changes_between_members_as_percent_of_their_mean_size": null}, "optB88-vdW against rev-vdW-DF2": {"on_each_member's_sign": {"agree": 3, "disagree": 0}, "on_each_pair's_order": {"agree": 0, "disagree": 0, "too_close_to_tell": 3}, "mean_difference": 0.0233, "mean_absolute_difference_as_percent_of_the_mean_size": 4.3, "mean_absolute_difference_in_changes_between_members_as_percent_of_their_mean_size": null}, "BEEF-vdW against rev-vdW-DF2": {"on_each_member's_sign": {"agree": 3, "disagree": 0}, "on_each_pair's_order": {"agree": 0, "disagree": 0, "too_close_to_tell": 3}, "mean_difference": 0.173, "mean_absolute_difference_as_percent_of_the_mean_size": 14.9, "mean_absolute_difference_in_changes_between_members_as_percent_of_their_mean_size": null}}}]}